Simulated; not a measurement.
{"material": "P-62m NaO(10-10) on Fm-3m SrO(100)", "family": "junctions of semiconductors and insulators", "design": {"substrate": "SrO", "film": "NaO", "fit": 1}, "method": "One abrupt interface between two stoichiometric slabs in vacuum, at 0 K, with the film strained to the substrate. Indices are on the axes of each space group's standard setting. Each crystal was relaxed beforehand in r²SCAN+rVV10 in VASP. The learned potential PET-MAD ranked its faces and endings, and with D3 chose the arrangement, and but for magnetic metals and some other magnets set the film's thinning and inner displacements and each slab's far face, which DFT holds as they are. r²SCAN+rVV10 in our DFT code (PAW, 480 eV, dipole correction) relaxed up to 6 Å on each side of the interface, and the same atoms of each slab alone, for up to three pairs of endings. The values are those of the pair with the highest work of separation less the cost of its two cuts, which is the potential's less what the bare slabs gain in DFT. Band edges are those of the unstrained bulk crystals in HSE06, plus any spin–orbit shift from r²SCAN in VASP, lined up by the atoms' potentials in each slab's middle, and followed to the interface along any field there.", "check_against_measurements": {"summary": "The valence offsets were compared with published measurements on 103 pairs, whatever face was measured, and the conduction offsets on 40, many of them derived from measured gaps. They were 0.91 and 0.93 eV off (root mean square). Half of the valence offsets were within 0.38 eV, but 19 missed by over 1 eV, and the worst by 3.9 eV. Sorted afterwards, those with a face that is said to be made neutral by a partly filled plane, or with a warning of a field, did no better than predicting no change, and those with a gap of over 6 eV were about 1.2 eV off. The work and the dipole are unchecked. About a fifth of the library was added after this comparison: most of its magnets, ordered alloys and semimetals, every crystal of over 24 atoms, and those with Pr, Nd or a noble gas.", "properties": {"valence offset": {"bar": "missed, with a mean error in a change of 0.92 eV, against a bar of 0.35 and 1.76 for predicting no change", "least_change_taken_as_resolved": "0.95 eV"}, "conduction offset": {"bar": "missed, with a mean error in a change of 0.70 eV, against a bar of 0.35 and 1.42 for predicting no change", "least_change_taken_as_resolved": "0.95 eV"}}}, "known_limit": "Our DFT code often warns that a k-mesh, which is shifted off Γ, lacks the crystal's symmetry. For 107 bulk crystals with that warning, the HSE06 gaps were within 0.1 eV of VASP's. Its effect on the slabs is untested.", "warnings": ["Nothing tests how far the two crystals would react in time, or whether this interface could be grown. Other faces, endings or oxygen contents can give very different values."], "caution": "Some of these results are doubtful; see the notes after them.", "substrate": {"formula": "SrO", "space_group": "Fm-3m", "lattice_lengths_A": [5.149, 5.149, 5.149], "face": "(100)", "cells_in_the_ending": 1, "outer_planes_before_relaxing": "SrO, SrO at 2.6 Å", "on_the_relaxed_bare_face": "each element's outermost atom lies at a depth of 0.0 Å for Sr and 0.1 Å for O", "hse06_gap_eV": 4.77, "r2scan_rvv10_gap_without_spin_orbit_coupling_eV": 3.75, "spin_orbit_coupling_included": true, "bare_ionisation_energy_eV": 4.81, "bare_electron_affinity_eV": 0.04}, "film": {"formula": "NaO", "space_group": "P-62m", "lattice_lengths_A": [6.106, 6.106, 4.4], "face": "(10-10)", "cells_in_the_ending": 1, "outer_planes_before_relaxing": "NaO₂, Na at 0.3 Å, Na₂O₂ at 1.9 Å", "on_the_relaxed_bare_face": "each element's outermost atom lies at a depth of 0.0 Å for Na and 0.2 Å for O", "note": "The lattice lengths are the unstrained crystal's, and the bare levels the strained film's.", "hse06_gap_eV": 3.98, "r2scan_rvv10_gap_without_spin_orbit_coupling_eV": 2.45, "spin_orbit_coupling_included": false, "bare_ionisation_energy_eV": 4.17, "bare_electron_affinity_eV": 0.19}, "fit": "3 cells of NaO(10-10) on 6 of SrO(100), with [1-213] along [011], in 79.5 Å² and 228 atoms; the film is strained by +2.1% and −3.4% in the plane and +0.6% along its normal", "values": {"valence_offset_eV": 0.01, "conduction_offset_eV": -0.79, "work_of_separation_J_per_m2": 0.99, "shortest_distance_across_A": 2.27, "interface_dipole_eV": -0.63, "alignment": "between types I and II, as the two valence edges are nearly level"}, "standard_errors": {}, "definitions": {"valence_offset_eV": "The film's valence edge less the substrate's.", "conduction_offset_eV": "The film's conduction edge less the substrate's.", "work_of_separation_J_per_m2": "The energy to part the interface into two relaxed slabs, with the film still strained.", "shortest_distance_across_A": "The shortest distance between an atom of the substrate and one of the film.", "interface_dipole_eV": "How far joining raises the film's levels against the substrate's, from where a common vacuum level puts them."}, "search": ["the learned potential PET-MAD, with D3's dispersion, relaxed 32 placings, and has a work of separation of 1.14 J/m² for this one", "SrO ends, before relaxing and in one cell of its face, in SrO, SrO at 2.6 Å", "NaO ends, before relaxing and in one cell of its face, in NaO₂, Na at 0.3 Å, Na₂O₂ at 1.9 Å"], "other_endings": [], "bonding": "shortest distance across 2.27 Å (Na–O, the film's atom first); contacts within 1.17 times their covalent radii and 0.7 Å of both atoms' shortest: Na–O 7.5 per nm² at 2.27–2.56 Å, O–Sr 7.5 per nm² at 2.45–2.73 Å, Na–Sr 1.3 per nm² at 2.99 Å", "structure": {"cell_A": [[7.282, 0.0, 0.0], [0.0, 10.922, 0.0], [0.0, 0.0, 51.2]], "symbols": "Sr O Sr O Sr O Sr O Sr O Sr O Sr O Sr O Sr O Sr O Sr O Sr O Sr O Sr O Sr O Sr O Sr O Sr O Sr O Sr O Sr O Sr O Sr O Sr O Sr O Sr O Sr O Sr O Sr O Sr O Sr O Sr O Sr O Sr O Sr O Sr O Sr O Sr O Sr O Sr O Sr O Sr O Na O O Na Na Na O O Na O O Na Na O O Na Na Na O O Na O O Na Na O O Na Na Na O O Na O O Na Na O O Na Na Na O O Na O O Na Na O O Na Na Na O O Na O O Na Na O O Na Na Na O O Na O O Na Na O O Na Na Na O O Na O O Na Na O O Na Na Na O O Na O O Na Na O O Na Na Na O O Na O O Na Na O O Na Na Na O O Na O O Na Na O O Na Na Na O O Na O O Na Na O O Na Na Na O O Na O O Na", "substrate_atoms": 84, "positions_from_the_learned_potential_A": [[7.28, 0.0, 6.85], [1.82, 1.82, 6.92], [1.82, 1.82, 9.4], [7.28, 0.0, 9.4], [0.0, 0.0, 11.98], [1.82, 1.82, 11.98], [1.82, 1.82, 14.56], [0.0, 0.0, 14.56], [0.0, 0.0, 17.13], [1.82, 1.82, 17.13], [1.82, 1.81, 19.75], [0.0, 0.03, 19.73], [7.22, 0.04, 22.22], [1.87, 1.8, 22.42], [7.28, 3.64, 6.85], [1.82, 5.46, 6.92], [1.82, 5.46, 9.4], [7.28, 3.64, 9.4], [-0.0, 3.64, 11.98], [1.82, 5.46, 11.98], [1.82, 5.46, 14.56], [-0.0, 3.64, 14.56], [-0.0, 3.64, 17.13], [1.82, 5.46, 17.13], [1.81, 5.46, 19.69], [7.28, 3.63, 19.71], [7.22, 3.58, 22.42], [1.89, 5.36, 22.12], [7.28, 7.28, 6.85], [1.82, 9.1, 6.92], [1.82, 9.1, 9.4], [7.28, 7.28, 9.4], [-0.0, 7.28, 11.98], [1.82, 9.1, 11.98], [1.82, 9.1, 14.56], [-0.0, 7.28, 14.56], [-0.0, 7.28, 17.13], [1.82, 9.1, 17.13], [1.85, 9.12, 19.72], [0.01, 7.27, 19.64], [0.09, 7.28, 22.15], [1.76, 9.22, 22.19], [3.64, 0.0, 6.85], [5.46, 1.82, 6.92], [5.46, 1.82, 9.4], [3.64, 0.0, 9.4], [3.64, -0.0, 11.98], [5.46, 1.82, 11.98], [5.46, 1.82, 14.56], [3.64, -0.0, 14.56], [3.64, -0.0, 17.13], [5.46, 1.82, 17.13], [5.46, 1.81, 19.69], [3.64, 10.91, 19.69], [3.71, 10.83, 22.42], [5.37, 1.86, 22.14], [3.64, 3.64, 6.85], [5.46, 5.46, 6.92], [5.46, 5.46, 9.4], [3.64, 3.64, 9.4], [3.64, 3.64, 11.98], [5.46, 5.46, 11.98], [5.46, 5.46, 14.56], [3.64, 3.64, 14.56], [3.64, 3.64, 17.13], [5.46, 5.46, 17.13], [5.47, 5.48, 19.74], [3.64, 3.64, 19.66], [3.63, 3.66, 22.08], [5.44, 5.49, 22.37], [3.64, 7.28, 6.85], [5.46, 9.1, 6.92], [5.46, 9.1, 9.4], [3.64, 7.28, 9.4], [3.64, 7.28, 11.98], [5.46, 9.1, 11.98], [5.46, 9.1, 14.56], [3.64, 7.28, 14.56], [3.64, 7.28, 17.13], [5.46, 9.1, 17.13], [5.45, 9.09, 19.72], [3.65, 7.29, 19.73], [3.59, 7.35, 22.44], [5.59, 9.02, 22.21], [6.6, 0.24, 44.35], [1.42, 0.52, 44.1], [7.15, 9.04, 44.18], [3.48, 10.82, 44.09], [5.76, 9.11, 42.41], [3.72, 2.44, 42.48], [5.91, 1.74, 42.57], [5.13, 0.44, 42.54], [3.58, 10.75, 40.88], [3.86, 4.12, 40.66], [2.32, 1.73, 40.67], [6.4, 0.45, 40.52], [3.96, 2.27, 39.09], [6.26, 2.31, 38.92], [4.76, 10.82, 38.93], [6.0, 8.93, 38.75], [3.34, 0.01, 37.15], [6.16, 0.61, 37.15], [1.07, 10.84, 37.15], [0.24, 9.57, 37.15], [6.0, 8.93, 35.55], [6.26, 2.31, 35.38], [4.76, 10.82, 35.38], [3.96, 2.27, 35.21], [6.39, 0.45, 33.77], [1.41, 0.49, 33.6], [7.18, 9.0, 33.61], [3.57, 10.75, 33.43], [5.77, 9.11, 31.83], [3.73, 2.43, 31.83], [5.93, 1.74, 31.83], [5.09, 0.47, 31.83], [3.57, 10.75, 30.23], [3.84, 4.13, 30.06], [2.33, 1.72, 30.06], [6.39, 0.45, 29.89], [4.03, 2.19, 28.57], [6.28, 2.3, 28.26], [4.75, 10.86, 28.3], [5.99, 8.97, 28.1], [3.39, 0.07, 26.51], [6.27, 0.65, 26.48], [3.44, 3.6, 25.8], [2.91, 2.38, 26.57], [5.98, 8.95, 24.78], [6.78, 2.65, 24.88], [4.82, 10.9, 24.73], [4.71, 2.15, 24.43], [1.74, 3.88, 44.35], [3.85, 4.16, 44.1], [2.29, 1.75, 44.18], [5.9, 3.54, 44.09], [0.9, 1.83, 42.41], [6.15, 6.08, 42.48], [1.06, 5.38, 42.57], [0.27, 4.08, 42.54], [6.0, 3.47, 40.88], [6.29, 7.76, 40.66], [4.75, 5.37, 40.67], [1.54, 4.09, 40.52], [6.39, 5.91, 39.09], [1.41, 5.95, 38.92], [7.18, 3.54, 38.93], [1.14, 1.65, 38.75], [5.77, 3.65, 37.15], [1.3, 4.25, 37.15], [3.5, 3.56, 37.15], [2.67, 2.29, 37.15], [1.14, 1.65, 35.55], [1.41, 5.95, 35.38], [7.18, 3.54, 35.38], [6.39, 5.91, 35.21], [1.54, 4.09, 33.77], [3.84, 4.13, 33.6], [2.33, 1.72, 33.61], [6.0, 3.47, 33.43], [0.91, 1.83, 31.83], [6.16, 6.07, 31.83], [1.07, 5.38, 31.83], [0.24, 4.11, 31.83], [6.0, 3.47, 30.23], [6.26, 7.77, 30.06], [4.76, 5.36, 30.06], [1.54, 4.09, 29.89], [6.4, 5.96, 28.49], [1.45, 5.93, 28.27], [7.16, 3.54, 28.32], [1.17, 1.62, 28.08], [5.73, 3.77, 26.54], [1.41, 4.13, 26.8], [5.87, 7.28, 26.55], [5.09, 5.98, 26.61], [1.56, 1.88, 24.78], [0.83, 7.13, 24.47], [0.2, 3.98, 24.92], [6.11, 5.81, 24.66], [4.17, 7.52, 44.35], [6.28, 7.8, 44.1], [4.72, 5.39, 44.18], [1.05, 7.18, 44.09], [3.33, 5.47, 42.41], [1.3, 9.72, 42.48], [3.48, 9.02, 42.57], [2.7, 7.72, 42.54], [1.15, 7.11, 40.88], [1.44, 0.47, 40.66], [7.17, 9.01, 40.67], [3.97, 7.73, 40.52], [1.54, 9.55, 39.09], [3.84, 9.59, 38.92], [2.33, 7.18, 38.93], [3.57, 5.29, 38.75], [0.91, 7.29, 37.15], [3.73, 7.89, 37.15], [5.93, 7.2, 37.15], [5.09, 5.93, 37.15], [3.57, 5.29, 35.55], [3.84, 9.59, 35.38], [2.33, 7.18, 35.38], [1.54, 9.55, 35.21], [3.96, 7.73, 33.77], [6.26, 7.77, 33.6], [4.76, 5.36, 33.61], [1.14, 7.11, 33.43], [3.34, 5.47, 31.83], [1.3, 9.71, 31.83], [3.5, 9.02, 31.83], [2.67, 7.75, 31.83], [1.14, 7.11, 30.23], [1.41, 0.49, 30.06], [7.18, 9.0, 30.06], [3.96, 7.73, 29.89], [1.55, 9.58, 28.44], [3.85, 9.62, 28.29], [2.3, 7.2, 28.31], [3.6, 5.34, 28.09], [0.84, 7.37, 26.61], [3.71, 7.89, 26.48], [1.14, 10.92, 26.36], [0.3, 9.65, 26.48], [2.06, 5.13, 24.39], [3.88, 9.72, 24.75], [2.31, 7.23, 24.79], [1.68, 9.34, 24.58]], "relaxed_positions_A": [[7.28, 0.0, 6.85], [1.82, 1.82, 6.92], [1.82, 1.82, 9.4], [7.28, 0.0, 9.4], [0.0, 0.0, 11.98], [1.82, 1.82, 11.98], [1.82, 1.82, 14.56], [0.0, 0.0, 14.56], [0.0, 0.0, 17.13], [1.82, 1.82, 17.13], [1.82, 1.8, 19.73], [0.0, 0.03, 19.74], [7.22, 0.04, 22.21], [1.88, 1.81, 22.44], [7.28, 3.64, 6.85], [1.82, 5.46, 6.92], [1.82, 5.46, 9.4], [7.28, 3.64, 9.4], [0.0, 3.64, 11.98], [1.82, 5.46, 11.98], [1.82, 5.46, 14.56], [0.0, 3.64, 14.56], [0.0, 3.64, 17.13], [1.82, 5.46, 17.13], [1.81, 5.46, 19.67], [7.28, 3.63, 19.73], [7.23, 3.58, 22.4], [1.89, 5.37, 22.12], [7.28, 7.28, 6.85], [1.82, 9.1, 6.92], [1.82, 9.1, 9.4], [7.28, 7.28, 9.4], [0.0, 7.28, 11.98], [1.82, 9.1, 11.98], [1.82, 9.1, 14.56], [0.0, 7.28, 14.56], [0.0, 7.28, 17.13], [1.82, 9.1, 17.13], [1.85, 9.12, 19.7], [0.01, 7.27, 19.65], [0.09, 7.27, 22.14], [1.76, 9.21, 22.19], [3.64, 0.0, 6.85], [5.46, 1.82, 6.92], [5.46, 1.82, 9.4], [3.64, 0.0, 9.4], [3.64, 0.0, 11.98], [5.46, 1.82, 11.98], [5.46, 1.82, 14.56], [3.64, 0.0, 14.56], [3.64, 0.0, 17.13], [5.46, 1.82, 17.13], [5.46, 1.81, 19.68], [3.64, 10.91, 19.71], [3.71, 10.83, 22.41], [5.37, 1.86, 22.14], [3.64, 3.64, 6.85], [5.46, 5.46, 6.92], [5.46, 5.46, 9.4], [3.64, 3.64, 9.4], [3.64, 3.64, 11.98], [5.46, 5.46, 11.98], [5.46, 5.46, 14.56], [3.64, 3.64, 14.56], [3.64, 3.64, 17.13], [5.46, 5.46, 17.13], [5.47, 5.48, 19.72], [3.64, 3.64, 19.67], [3.63, 3.66, 22.06], [5.44, 5.49, 22.38], [3.64, 7.28, 6.85], [5.46, 9.1, 6.92], [5.46, 9.1, 9.4], [3.64, 7.28, 9.4], [3.64, 7.28, 11.98], [5.46, 9.1, 11.98], [5.46, 9.1, 14.56], [3.64, 7.28, 14.56], [3.64, 7.28, 17.13], [5.46, 9.1, 17.13], [5.45, 9.09, 19.71], [3.65, 7.29, 19.75], [3.6, 7.34, 22.42], [5.59, 9.02, 22.22], [6.59, 0.25, 44.37], [1.42, 0.53, 44.12], [7.14, 9.04, 44.2], [3.47, 10.83, 44.11], [5.75, 9.12, 42.43], [3.72, 2.45, 42.5], [5.9, 1.75, 42.6], [5.12, 0.45, 42.57], [3.57, 10.76, 40.91], [3.85, 4.12, 40.69], [2.31, 1.73, 40.7], [6.39, 0.46, 40.55], [3.96, 2.28, 39.12], [6.26, 2.32, 38.94], [4.75, 10.83, 38.95], [5.99, 8.94, 38.77], [3.33, 0.02, 37.17], [6.15, 0.62, 37.17], [1.06, 10.85, 37.17], [0.23, 9.58, 37.17], [5.99, 8.94, 35.57], [6.26, 2.32, 35.4], [4.75, 10.83, 35.4], [3.96, 2.28, 35.23], [6.38, 0.46, 33.8], [1.4, 0.5, 33.63], [7.18, 9.01, 33.63], [3.56, 10.76, 33.45], [5.76, 9.12, 31.86], [3.72, 2.44, 31.85], [5.92, 1.75, 31.85], [5.09, 0.48, 31.86], [3.56, 10.76, 30.26], [3.83, 4.14, 30.08], [2.32, 1.73, 30.08], [6.38, 0.46, 29.91], [4.02, 2.2, 28.58], [6.28, 2.31, 28.29], [4.74, 10.87, 28.32], [5.99, 8.98, 28.1], [3.4, 0.08, 26.52], [6.27, 0.66, 26.46], [3.43, 3.6, 25.84], [2.89, 2.39, 26.6], [5.98, 8.94, 24.75], [6.78, 2.63, 24.9], [4.81, 10.91, 24.75], [4.71, 2.15, 24.4], [1.73, 3.89, 44.37], [3.84, 4.17, 44.12], [2.28, 1.76, 44.2], [5.9, 3.55, 44.11], [0.9, 1.84, 42.43], [6.14, 6.09, 42.5], [1.05, 5.39, 42.6], [0.26, 4.09, 42.57], [5.99, 3.48, 40.91], [6.28, 7.77, 40.69], [4.74, 5.38, 40.7], [1.53, 4.1, 40.55], [6.38, 5.92, 39.12], [1.4, 5.96, 38.94], [7.18, 3.55, 38.95], [1.13, 1.66, 38.77], [5.76, 3.66, 37.17], [1.3, 4.26, 37.17], [3.49, 3.57, 37.17], [2.66, 2.3, 37.17], [1.13, 1.66, 35.57], [1.4, 5.96, 35.4], [7.18, 3.55, 35.4], [6.38, 5.92, 35.23], [1.53, 4.1, 33.8], [3.83, 4.14, 33.63], [2.32, 1.73, 33.63], [5.99, 3.48, 33.45], [0.9, 1.84, 31.86], [6.15, 6.08, 31.85], [1.06, 5.39, 31.85], [0.23, 4.12, 31.86], [5.99, 3.48, 30.26], [6.26, 7.78, 30.08], [4.75, 5.37, 30.08], [1.53, 4.1, 29.91], [6.39, 5.96, 28.49], [1.44, 5.93, 28.3], [7.16, 3.55, 28.35], [1.17, 1.63, 28.08], [5.72, 3.77, 26.54], [1.39, 4.14, 26.8], [5.87, 7.28, 26.57], [5.08, 5.99, 26.61], [1.58, 1.89, 24.78], [0.83, 7.12, 24.47], [0.18, 3.97, 24.93], [6.11, 5.82, 24.64], [4.16, 7.53, 44.37], [6.27, 7.81, 44.12], [4.71, 5.4, 44.2], [1.04, 7.19, 44.11], [3.32, 5.48, 42.43], [1.29, 9.73, 42.5], [3.48, 9.03, 42.6], [2.69, 7.73, 42.57], [1.14, 7.12, 40.91], [1.43, 0.48, 40.69], [7.17, 9.02, 40.7], [3.96, 7.74, 40.55], [1.53, 9.56, 39.12], [3.83, 9.6, 38.94], [2.32, 7.19, 38.95], [3.56, 5.3, 38.77], [0.9, 7.3, 37.17], [3.72, 7.9, 37.17], [5.92, 7.21, 37.17], [5.09, 5.94, 37.17], [3.56, 5.3, 35.57], [3.83, 9.6, 35.4], [2.32, 7.19, 35.4], [1.53, 9.56, 35.23], [3.96, 7.74, 33.8], [6.26, 7.78, 33.63], [4.75, 5.37, 33.63], [1.13, 7.12, 33.45], [3.33, 5.48, 31.86], [1.3, 9.72, 31.85], [3.49, 9.03, 31.85], [2.66, 7.76, 31.86], [1.13, 7.12, 30.26], [1.4, 0.5, 30.08], [7.18, 9.01, 30.08], [3.96, 7.74, 29.91], [1.55, 9.58, 28.44], [3.85, 9.62, 28.32], [2.3, 7.2, 28.33], [3.59, 5.33, 28.09], [0.84, 7.37, 26.61], [3.71, 7.89, 26.47], [1.14, 10.91, 26.41], [0.29, 9.65, 26.48], [2.05, 5.13, 24.37], [3.88, 9.71, 24.77], [2.3, 7.23, 24.82], [1.68, 9.33, 24.57]], "largest_force_eV_per_A": 0.077}, "notes_on_the_results": {"warnings": ["The joined cell has rearranged, moving an atom of Na in NaO by 1.6 Å, and another search could end elsewhere.", "Alone, the slab of NaO has rearranged, moving an atom of Na by 2.0 Å, much as in the joined cell. Its bare levels are that slab's, and the work is measured against it."]}, "run_times": ["structure search with the learned potential PET-MAD and D3 (228 atoms): 656 s on 16 vCPUs (AMD EPYC).", "r²SCAN+rVV10 potentials and edges of a bulk crystal in our DFT code, 2 runs (2 to 12 atoms): 6 to 7 s each on 16 vCPUs (AMD EPYC, Intel Xeon).", "HSE06 band edges of a bulk crystal in our DFT code, 2 runs (2 to 12 atoms): 6 to 8 s each on 16 vCPUs (AMD EPYC, Intel Xeon).", "r²SCAN+rVV10 relaxation of a slab in our DFT code, 3 runs (84 to 228 atoms): 48 to 1,431 s each on 16 vCPUs (AMD EPYC, Intel Xeon).", "r²SCAN+rVV10 single point of a slab in our DFT code, 3 runs (84 to 228 atoms): 36 to 211 s each on 16 vCPUs (AMD EPYC, Intel Xeon)."]}